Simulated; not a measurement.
{"property": "nucleation of a metal on a surface: a small cluster, flat against heaped", "metal": "Zn", "atoms": 2, "substrate": "α-cristobalite SiO₂(101) with 2.4 OSiMe₃ and 2.4 OH per nm²", "series": ["Zn clusters on α-cristobalite SiO₂(101) with 2.4 OSiMe₃ and 2.4 OH per nm², by the number of atoms", "Clusters of 2 atoms on α-cristobalite SiO₂(101) with 2.4 OSiMe₃ and 2.4 OH per nm², by the metal", "Clusters of 2 Zn atoms, by the substrate"], "slab": "The slab was cut from the bulk crystal, with two sheets of tetrahedra. Its lowest layers are held at the bulk's places, and their cut bonds are capped with H. Its top was annealed with the learned potential PET-MAD-S 1.6, and r²SCAN+rVV10 then chose among several forms. SiMe₃ took the place of H in half of the silanols. Its cell has 160 atoms. The groups are crowded, and this is one of several ways to place them.", "method": "Plane-wave PAW DFT, with a dipole correction, a 2×2 k-mesh and 0.03 eV of Gaussian smearing, from which the energies are extrapolated to none. r²SCAN+rVV10 (cutoff 570 eV) chose the structures. PBEsol (510 eV) and rev-vdW-DF2 (510 eV) relaxed those again wherever they give a value, with no wider search. All are on r²SCAN+rVV10's lattice. HSE06+D3(BJ) (510 eV) gives single points on r²SCAN+rVV10's structures. In the DFT code each final energy had a search for lower electronic states with collinear spins, which doesn't try every magnetic order. There is no spin–orbit, zero-point or thermal term, and no vibrations were calculated. The free atom is in each method's lowest state, which needn't be the real atom's.", "search": "The learned potentials PET-MAD-S v1.6.0 and PET-OMat-S v1.0.0 (with D3) and a third one relaxed 406 random, grown and altered starts, some of them as deep as the lone adatom, and any that split or came within 4.3 Å of its periodic image was dropped. r²SCAN+rVV10 at 450 eV on a 1×1 k-mesh shifted off Γ began to relax 21 of their low structures, and went on with 12, of which 4 had the full settings. A potential also chose some of the relaxations' steps, but every structure here ends on DFT's own forces (at most 0.06 eV/Å, or 0.08 in the other relaxed methods).", "definitions": "A cluster is heaped if an atom sits on top of others, or stands over 1.2 Å above one and clearly further from the slab, so an upright one counts. Any other is called flat, and can be tilted, puckered or even three-dimensional. Either may be a saddle. One under which a bond of the slab has parted counts apart, as reacted. Reactions, alloying and defects weren't searched for. But for their difference, the energies are of the lower of flat and heaped, and a positive binding is a gain.", "known_errors": "This method missed our own marks against measurements. In r²SCAN+rVV10, dimers' binding on metals had a median error of 47% (0.09 eV; always guessing the measured median gives 34%), too strong in 6 of 14, with the right sign in 10 of 11 changes over 0.1 eV. Lone atoms' binding, nearly all on metals, had a median error of 26% (0.53 eV; always guessing the measured median gives 15%), too strong in 21 of 26, with the right sign in 48 of 62 changes over 0.1 eV. Whether the flat cluster of six is the lower gave the observed wetting in 50 of 59 pairs, and wrongly said 'wets' in 9 and 'does not wet' in 0, while guessing that metals alone are wetted gets 50. No nitride, silica or passivated face was among these. A search of twice the effort from another seed, on 25 random pairs of this sort, ended over 0.1 eV lower for 8 of 129 structures and as much higher for 1 (by at most 1.2 eV, or 11% of that one's binding against free atoms). It found 6 forms that the first hadn't, and missed 3. With a denser mesh (and a metal one layer thicker) or a wider sheet, the binding per atom of 12 clusters of four against free atoms moved by at most 0.09 eV (2%). Heaped less flat moved by at most 0.11 eV (10% of its mean size), but for one case whose new search missed the lowest heap, by 2.0 eV.", "doubts": ["Some of these results are doubtful; see the notes after them."], "note": "Its flat form's atoms differ in height by 1.8 Å, so that form isn't a level layer.", "energies_eV": {"heaped less flat, for the whole cluster (positive if flat is lower)": {"r²SCAN+rVV10": 0.0, "HSE06+D3(BJ)": -0.02}, "binding per atom, against lone adatoms": {"r²SCAN+rVV10": 0.01, "PBEsol": 0.08, "rev-vdW-DF2": -0.03, "HSE06+D3(BJ)": -0.07}, "binding of the last atom, against a lone adatom": {"r²SCAN+rVV10": 0.02, "PBEsol": 0.16, "rev-vdW-DF2": -0.07, "HSE06+D3(BJ)": -0.13}, "energy per atom over the bulk metal": {"r²SCAN+rVV10": 1.45, "PBEsol": 1.43, "rev-vdW-DF2": 0.97}, "binding per atom, against free atoms": {"r²SCAN+rVV10": 0.24, "PBEsol": 0.15, "rev-vdW-DF2": 0.14, "HSE06+D3(BJ)": 0.32}}, "agreement_on_the_sign": {"heaped less flat, for the whole cluster (positive if flat is lower)": "too close to tell, as a value is within 0.05 eV of zero", "binding per atom, against lone adatoms": "the methods disagree"}, "changes_of_form": ["In PBEsol the flat cluster became heaped.", "In rev-vdW-DF2 the flat cluster became heaped."], "structures_in_r²SCAN+rVV10": {"surface_cell_ang": [[12.86, 0.0], [-2.05, 12.69]], "flat": {"shape": "a line", "raised_atoms": 0, "distances_between_neighbours_ang": [2.74], "each_atom's_nearest_in_the_slab_ang": ["H 2.47, O 2.76", "H 2.82, H 2.86, H 3.07"], "heights_over_the_clean_slab's_highest_atom_but_H_ang": [-1.59, 0.24], "largest_move_of_a_slab_atom_but_H_ang": 0.45, "bader_charge_e": 0.13, "atoms'_Hirshfeld_moments_muB": [0.0, 0.0], "moment_of_the_cell_muB": 0.0, "highest_filled_and_lowest_empty_level_on_the_mesh_from_the_vacuum_eV": [-4.81, -1.71], "binding_within_the_cluster_lifted_off_and_frozen_eV": 0.06, "binding_of_that_frozen_cluster_to_the_slab_eV": 0.42, "distance_to_its_periodic_image_ang": 11.2, "atoms_from_its_middle_ang": ["Zn 0.91 -0.47 -0.91", "Zn -0.91 0.47 0.91"], "nearest_slab_atoms_ang": ["H 2.62 -1.61 -2.28", "O -0.56 1.06 -2.68", "H -2.66 -1.36 -0.31", "H -0.44 3.27 0.61", "H 0.16 -3.38 -0.55", "H 1.69 2.07 0.61", "H 3.76 -1.29 -0.11", "H -1.95 -1.67 -1.89", "O 0.25 -0.98 -4.08", "H 3.11 1.12 1.03"]}, "heaped": {"shape": "a line", "raised_atoms": 1, "distances_between_neighbours_ang": [2.79], "each_atom's_nearest_in_the_slab_ang": ["H 3.07, H 3.13, H 3.14, H 3.22, H 3.35", "H 2.47"], "heights_over_the_clean_slab's_highest_atom_but_H_ang": [0.99, -1.48], "largest_move_of_a_slab_atom_but_H_ang": 0.64, "bader_charge_e": 0.12, "atoms'_Hirshfeld_moments_muB": [0.0, 0.0], "moment_of_the_cell_muB": 0.0, "highest_filled_and_lowest_empty_level_on_the_mesh_from_the_vacuum_eV": [-4.89, -1.71], "binding_within_the_cluster_lifted_off_and_frozen_eV": 0.07, "binding_of_that_frozen_cluster_to_the_slab_eV": 0.4, "distance_to_its_periodic_image_ang": 11.8, "atoms_from_its_middle_ang": ["Zn -0.63 0.07 1.24", "Zn 0.63 -0.07 -1.24"], "nearest_slab_atoms_ang": ["H 2.23 -1.23 -2.72", "O -0.98 1.36 -3.13", "H -0.65 2.55 -0.82", "H -2.77 -1.17 -0.58", "H -0.31 -2.81 0.06", "H -2.08 -1.34 -2.19", "H -1.65 2.97 0.57", "H 2.50 1.69 0.59", "H 1.13 2.74 0.23", "O 2.81 2.21 -2.41", "O 2.82 -1.94 -3.02"]}}, "states_in_HSE06+D3(BJ)": {"flat": {"moment_of_the_cell_muB": 0.0, "highest_filled_and_lowest_empty_level_on_the_mesh_from_the_vacuum_eV": [-4.85, -1.42]}, "heaped": {"moment_of_the_cell_muB": 0.0, "highest_filled_and_lowest_empty_level_on_the_mesh_from_the_vacuum_eV": [-4.93, -1.44]}, "clean slab": {"band_edges_from_the_vacuum_on_a_2x2_mesh_through_Gamma_eV": [-7.51, -0.78]}, "D3's_part_of_heaped_less_flat_which_can_jump_with_coordination_eV": 0.04}, "lone_adatom": {"binding_against_the_free_atom_eV": {"r²SCAN+rVV10": 0.23, "PBEsol": 0.07, "rev-vdW-DF2": 0.17, "HSE06+D3(BJ)": 0.39}, "in_r²SCAN+rVV10": {"each_atom's_nearest_in_the_slab_ang": ["H 2.97, H 3.05, H 3.17, H 3.23, O 3.24, O 3.36"], "heights_over_the_clean_slab's_highest_atom_but_H_ang": [-1.41], "largest_move_of_a_slab_atom_but_H_ang": 0.22, "bader_charge_e": 0.07, "atoms'_Hirshfeld_moments_muB": [0.0], "moment_of_the_cell_muB": 0.0, "highest_filled_and_lowest_empty_level_on_the_mesh_from_the_vacuum_eV": [-5.51, -0.99]}}, "free_atom's_unpaired_electrons": {"r²SCAN+rVV10": 0.0, "PBEsol": 0.0, "rev-vdW-DF2": 0.0, "HSE06+D3(BJ)": 0.0}, "bulk_metal_cohesive_energy_eV": {"r²SCAN+rVV10": 1.69, "PBEsol": 1.58, "rev-vdW-DF2": 1.1}, "clean_slab_in_r²SCAN+rVV10": {"band_edges_from_the_vacuum_on_a_2x2_mesh_through_Gamma_eV": [-6.86, -0.93]}, "notes_on_the_results": {"doubts": ["The lone adatom lies 1.4 Å below the slab's highest atom but H, and so in the surface or a hollow of it.", "Under the flat cluster, a slab atom over 4.5 Å away moved by 0.5 Å, so its energy may include a change of the surface itself.", "An atom of the flat cluster lies 1.6 Å below the slab's highest atom but H, and so in the surface or a hollow of it.", "Under the heaped cluster, a slab atom over 4.5 Å away moved by 0.5 Å, so its energy may include a change of the surface itself.", "An atom of the heaped cluster lies 1.5 Å below the slab's highest atom but H, and so in the surface or a hollow of it.", "In r²SCAN+rVV10 the lone adatom has sunk into the surface, while 1 of the 2 atoms of the cluster that the energies use lies over 1.5 Å higher. So its bindings against lone adatoms include the cost of bringing those up, and don't say how atoms bind when they meet on top of the surface.", "The program questioned the state or energy of the flat cluster in HSE06+D3(BJ) (dispersion_reference_change) and the heaped cluster in HSE06+D3(BJ) (dispersion_reference_change)."]}, "run_times": ["relaxations with a learned potential, and not DFT, 5 runs (161 to 162 atoms): 1 to 10 s each on one shared H100.", "search for a cluster's structures on the learned potential PET-MAD-S v1.6.0, 2 runs (161 to 162 atoms): 429 to 756 s each on 8 vCPUs (Intel Xeon).", "search for a cluster's structures on the learned potential PET-OMat-S v1.0.0, 2 runs (161 to 162 atoms): 828 to 1,967 s each on 8 vCPUs (AMD EPYC, Intel Xeon).", "r²SCAN+rVV10 points of a first look at a cluster (first steps chosen on PET-MAD-S v1.6.0, corrected to them), in the DFT code, 15 runs (161 to 162 atoms): 20 to 33 s each on one H100.", "r²SCAN+rVV10 points of a first look at a cluster (first steps chosen on PET-OMat-S v1.0.0, corrected to them), in the DFT code, 10 runs (161 to 162 atoms): 19 to 28 s each on one H100.", "r²SCAN+rVV10 points of a first look at a cluster, in the DFT code, 4 runs (161 to 162 atoms): 11 to 15 s each on one H100.", "r²SCAN+rVV10 points that relax a cluster (first steps chosen on PET-MAD-S v1.6.0, corrected to them), in the DFT code, 12 runs (161 to 162 atoms): 15 to 32 s each on one H100.", "r²SCAN+rVV10 points that relax a cluster (first steps chosen on PET-OMat-S v1.0.0, corrected to them), in the DFT code (162 atoms): 46 s on one H100.", "r²SCAN+rVV10 points that relax a cluster, in the DFT code, 3 runs (161 to 162 atoms): 9 to 13 s each on one H100.", "r²SCAN+rVV10 points that relax a cluster, with the search for lower states (first steps chosen on PET-MAD-S v1.6.0, corrected to them), in the DFT code, 4 runs (162 atoms): 29 to 40 s each on one H100.", "search for a cluster's structures at the lone adatom's depth, on the learned potential PET-MAD-S v1.6.0, 2 runs (162 atoms): 207 to 219 s each on 16 vCPUs (AMD EPYC, Intel Xeon).", "search for a cluster's structures at the lone adatom's depth, on the learned potential PET-OMat-S v1.0.0, 2 runs (162 atoms): 312 to 326 s each on 16 vCPUs (AMD EPYC).", "PBEsol points that relax a cluster, with the search for lower states (first steps chosen on PET-MAD-S v1.6.0, corrected to them), in the DFT code, 2 runs (162 atoms): 39 s each on one H100.", "rev-vdW-DF2 points that relax a cluster, with the search for lower states (first steps chosen on PET-MAD-S v1.6.0, corrected to them), in the DFT code, 2 runs (162 atoms): 36 to 42 s each on one H100.", "HSE06+D3(BJ) single point of a cluster on its slab, with the search for lower states, in the DFT code, 3 runs (161 to 162 atoms): 53 to 55 s each on one H100.", "r²SCAN+rVV10 single points of a cluster lifted off its slab, with the search for lower states, in the DFT code, 2 runs (2 atoms): 10 s each on one H100.", "r²SCAN+rVV10 relaxation of a clean slab (160 atoms): 491 s on 16 vCPUs (Intel Xeon).", "test of whether clusters break a slab's bonds, on the learned potential PET-MAD-S v1.6.0 (164 atoms): 498 s on 4 vCPUs (AMD EPYC).", "test of whether clusters break a slab's bonds, on the learned potential PET-OMat-S v1.0.0 (164 atoms): 640 s on 4 vCPUs (AMD EPYC).", "drawing of a cluster's random starts, 14 runs (161 to 166 atoms): 3 to 4 s each on 4 vCPUs (AMD EPYC).", "r²SCAN+rVV10 points that relax a cluster, with the search for lower states, in the DFT code, 2 runs (161 atoms): 18 to 22 s each on one H100.", "PBEsol relaxation of a clean slab, 2 runs (160 atoms): 266 to 339 s each on 16 vCPUs (Intel Xeon).", "PBEsol points that relax a cluster, with the search for lower states, in the DFT code (161 atoms): 20 s on one H100.", "rev-vdW-DF2 relaxation of a clean slab, 2 runs (160 atoms): 228 to 1,029 s each on 16 vCPUs (AMD EPYC, Intel Xeon).", "rev-vdW-DF2 points that relax a cluster, with the search for lower states, in the DFT code (161 atoms): 21 s on one H100.", "r²SCAN+rVV10 single point of a clean slab, with the search for lower states, in the DFT code (160 atoms): 132 s on 16 vCPUs (AMD EPYC).", "r²SCAN+rVV10 states of a free atom in the DFT code (1 atoms): 24 s on 8 vCPUs (AMD EPYC).", "r²SCAN+rVV10 relaxation of a bulk metal in the DFT code (2 atoms): 16 s on 8 vCPUs (AMD EPYC).", "r²SCAN+rVV10 single point of a clean slab, for its band edges, in the DFT code (160 atoms): 9 s on one H200.", "PBEsol single point of a clean slab, with the search for lower states, in the DFT code (160 atoms): 150 s on 16 vCPUs (AMD EPYC).", "PBEsol states of a free atom in the DFT code (1 atoms): 13 s on 8 vCPUs (AMD EPYC).", "PBEsol relaxation of a bulk metal in the DFT code (2 atoms): 9 s on 8 vCPUs (AMD EPYC).", "rev-vdW-DF2 single point of a clean slab, with the search for lower states, in the DFT code (160 atoms): 121 s on 16 vCPUs (AMD EPYC).", "rev-vdW-DF2 states of a free atom in the DFT code (1 atoms): 20 s on 8 vCPUs (AMD EPYC).", "rev-vdW-DF2 relaxation of a bulk metal in the DFT code (2 atoms): 12 s on 8 vCPUs (AMD EPYC).", "HSE06+D3(BJ) single point of a clean slab, with the search for lower states, in the DFT code (160 atoms): 59 s on one H200.", "HSE06+D3(BJ) states of a free atom in the DFT code (1 atoms): 50 s on 8 vCPUs (AMD EPYC).", "HSE06+D3(BJ) single point of a clean slab, for its band edges, in the DFT code (160 atoms): 12 s on one H200."]}